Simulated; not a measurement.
{"material": "P6₃/mmc VP(10-10) on Pn-3m Cu₂O(110)", "family": "metals on semiconductors and insulators", "design": {"substrate": "Cu2O", "film": "VP", "fit": 1}, "method": "One abrupt interface between two stoichiometric slabs in vacuum, at 0 K, with the film strained to the substrate. Indices are on the axes of each space group's standard setting. Each crystal was relaxed beforehand in r²SCAN+rVV10 in VASP. The learned potential PET-MAD ranked its faces and endings, and with D3 chose the arrangement, and but for magnetic metals and some other magnets set the film's thinning and inner displacements and each slab's far face, which DFT holds as they are. r²SCAN+rVV10 in our DFT code (PAW, 480 eV, dipole correction) relaxed up to 6 Å on each side of the interface, and the same atoms of each slab alone, for up to three pairs of endings. The values are those of the pair with the highest work of separation less the cost of its two cuts, which is the potential's less what the bare slabs gain in DFT. Band edges are those of the unstrained bulk crystals in HSE06, plus any spin–orbit shift from r²SCAN in VASP, lined up by the atoms' potentials in each slab's middle, and followed to the interface along any field there.", "check_against_measurements": {"summary": "The barriers were compared with published measurements on 249 pairs, whatever face was measured and with a pair's two barriers related by its measured gap, and were 0.45 eV off for electrons and 0.53 for holes (root mean square), with the largest misses on wide gaps. Their differences between two substrates under one metal beat predicting none, though for electrons only narrowly without the gaps of over 5 eV, but those between two metals on one substrate didn't: they were 0.44 eV off against 0.38, though 70% of those measured at 0.2 eV or more had the right sign. The works were compared with those of 62 pairs, mostly from liquid drops on ceramics or glass and then raised by 28% (the median by which the solid metals' calculated surface energies exceed their liquids' measured surface tensions), and were 0.76 J/m² too high on average, most of all on nitrides, SiC and diamond, and their differences were worse than predicting none (1.04 against 0.54 J/m²). The dipole is unchecked. Where two metals' barriers were calculated to differ by 0.65 eV or more, the measured difference was typically a third of that, so a ranking of metals is the calculation's, and may not hold in real contacts. The 25 electron barriers that were calculated at 0.6 eV or less, with 1.5 eV or more for holes, were 0.5 eV too low on average. About a fifth of the library was added after this comparison: most of its magnets, ordered alloys and semimetals, every crystal of over 24 atoms, and those with Pr, Nd or a noble gas. Eleven electron barriers with those metals, seven of them Cr's, were then 0.77 eV off, or 0.43 without Cr on BN, which was 2.2 eV too low. Three more were stopped unfinished.", "properties": {"electron barrier": {"bar": "missed, with an error in a change of substrate of 0.63 eV, against a bar of 0.40 and 1.31 for predicting no change", "least_change_taken_as_resolved": "0.65 eV"}, "hole barrier": {"bar": "missed, with an error in a change of substrate of 0.80 eV, against a bar of 0.40 and 1.71 for predicting no change", "least_change_taken_as_resolved": "0.8 eV"}}, "failed": {"a barrier's change between two metals on one substrate": "an error of 0.44 eV, against a bar of 0.40 and 0.38 for predicting no change", "work of separation": "an error in a change of 1.04 J/m², against a bar of 0.45 and 0.54 for predicting no change"}}, "warnings": ["Nothing tests whether the two crystals would react, or whether this interface could be grown. Other faces, endings or oxygen contents can give very different values."], "caution": "Some of these results are doubtful; see the notes after them.", "substrate": {"formula": "Cu2O", "space_group": "Pn-3m", "lattice_lengths_A": [4.24, 4.24, 4.24], "face": "(110)", "cells_in_the_ending": 1, "outer_planes_before_relaxing": "Cu, Cu₂O₂ at 1.5 Å, Cu₂ at 3.0 Å", "hse06_gap_eV": 1.95, "r2scan_rvv10_gap_without_spin_orbit_coupling_eV": 0.79, "spin_orbit_coupling_included": true, "bare_ionisation_energy_eV": 5.37, "bare_electron_affinity_eV": 3.42}, "film": {"formula": "VP", "space_group": "P6_3/mmc", "lattice_lengths_A": [3.137, 3.137, 6.195], "face": "(10-10)", "cells_in_the_ending": 1, "outer_planes_before_relaxing": "P, V₂ at 0.9 Å, P at 1.8 Å, P at 2.7 Å", "note": "The lattice lengths are the unstrained crystal's, and the bare levels the strained film's.", "bare_work_function_eV": 4.94}, "fit": "4 cells of VP(10-10) on 3 of Cu₂O(110), with [0001] along [1-10], in 76.3 Å² and 224 atoms; the film is strained by +1.4% and −3.2% in the plane and +1.6% along its normal", "values": {"electron_barrier_eV": 0.91, "hole_barrier_eV": 1.04, "work_of_separation_J_per_m2": 1.6, "shortest_distance_across_A": 1.66, "interface_dipole_eV": 0.61}, "standard_errors": {}, "definitions": {"electron_barrier_eV": "The substrate's conduction edge less the Fermi level.", "hole_barrier_eV": "The Fermi level less the substrate's valence edge.", "work_of_separation_J_per_m2": "The energy to part the interface into two relaxed slabs, with the film still strained.", "shortest_distance_across_A": "The shortest distance between an atom of the substrate and one of the film.", "interface_dipole_eV": "How far joining raises the film's levels against the substrate's, from where a common vacuum level puts them."}, "search": ["the learned potential PET-MAD, with D3's dispersion, relaxed 32 placings, and has a work of separation of 1.81 J/m² for this one", "Cu₂O ends, before relaxing and in one cell of its face, in Cu, Cu₂O₂ at 1.5 Å, Cu₂ at 3.0 Å", "VP ends, before relaxing and in one cell of its face, in P, V₂ at 0.9 Å, P at 1.8 Å, P at 2.7 Å"], "other_endings": [], "bonding": "shortest distance across 1.66 Å (P–O, the film's atom first); contacts within 1.17 times their covalent radii and 0.7 Å of both atoms' shortest: P–O 2.6 per nm² at 1.66–1.71 Å, P–Cu 9.2 per nm² at 2.14–2.69 Å, V–Cu 21.0 per nm² at 2.40–3.09 Å", "structure": {"cell_A": [[0.0, 5.996, 0.0], [-12.719, 0.0, 0.0], [0.0, 0.0, 50.4]], "symbols": "Cu Cu Cu O O Cu Cu Cu Cu O O Cu Cu Cu Cu O O Cu Cu Cu Cu O O Cu Cu Cu Cu O O Cu Cu Cu Cu O O Cu Cu Cu Cu O O Cu Cu Cu Cu O O Cu Cu Cu Cu O O Cu Cu Cu Cu O O Cu Cu Cu Cu O O Cu Cu Cu Cu O O Cu Cu Cu Cu O O Cu Cu Cu Cu O O Cu Cu Cu Cu O O Cu Cu Cu Cu O O Cu Cu Cu Cu O O Cu Cu Cu Cu O O Cu Cu Cu Cu O O Cu Cu Cu Cu O O Cu Cu Cu Cu O O Cu Cu Cu Cu O O Cu Cu Cu Cu O O Cu Cu Cu Cu O O Cu P V V P P V V P P V V P P V V P P V V P P V V P P V V P P V V P P V V P P V V P P V V P P V V P P V V P P V V P P V V P P V V P P V V P P V V P P V V P P V V P", "substrate_atoms": 144, "positions_from_the_learned_potential_A": [[-6.66, 3.0, 7.01], [-5.12, 4.6, 7.82], [-5.12, 1.41, 7.82], [-8.43, 3.0, 7.66], [-6.23, 0.0, 7.69], [-7.34, 0.0, 9.14], [-7.56, 3.0, 9.32], [-5.24, 1.52, 10.68], [-5.24, 4.49, 10.68], [-8.43, 0.01, 10.64], [-6.33, 3.0, 10.7], [-7.42, 3.0, 12.16], [-7.42, 0.0, 12.16], [-5.3, 4.5, 13.66], [-5.3, 1.5, 13.66], [-8.48, 3.0, 13.66], [-6.36, 0.0, 13.66], [-7.42, 0.0, 15.16], [-7.42, 3.0, 15.16], [-5.3, 1.5, 16.66], [-5.3, 4.5, 16.66], [-8.48, 0.0, 16.66], [-6.36, 3.0, 16.66], [-7.42, 3.0, 18.16], [-7.42, 0.0, 18.16], [-5.3, 4.5, 19.65], [-5.3, 1.5, 19.65], [-8.48, 3.0, 19.65], [-6.36, 0.0, 19.65], [-7.42, 0.0, 21.15], [-7.42, 3.0, 21.15], [-5.3, 1.5, 22.65], [-5.3, 4.5, 22.65], [-8.48, 0.0, 22.65], [-6.36, 3.0, 22.65], [-7.42, 3.0, 24.15], [-7.42, 0.0, 24.15], [-5.21, 4.51, 25.54], [-5.23, 1.54, 25.61], [-8.63, 2.96, 25.52], [-6.26, 0.03, 25.54], [-7.51, 5.96, 26.87], [-7.91, 2.81, 27.18], [-5.89, 1.24, 28.58], [-4.36, 4.14, 28.96], [-8.56, 5.76, 28.34], [-7.12, 2.69, 28.82], [-7.51, 5.65, 29.97], [-2.42, 3.0, 7.01], [-0.88, 4.6, 7.82], [-0.88, 1.41, 7.82], [-4.19, 3.0, 7.66], [-1.99, 0.0, 7.69], [-3.1, 0.0, 9.14], [-3.32, 3.0, 9.32], [-1.0, 1.52, 10.68], [-1.0, 4.49, 10.68], [-4.19, 0.01, 10.64], [-2.09, 3.0, 10.7], [-3.18, 3.0, 12.16], [-3.18, 0.0, 12.16], [-1.06, 4.5, 13.66], [-1.06, 1.5, 13.66], [-4.24, 3.0, 13.66], [-2.12, 0.0, 13.66], [-3.18, 0.0, 15.16], [-3.18, 3.0, 15.16], [-1.06, 1.5, 16.66], [-1.06, 4.5, 16.66], [-4.24, 0.0, 16.66], [-2.12, 3.0, 16.66], [-3.18, 3.0, 18.16], [-3.18, 0.0, 18.16], [-1.06, 4.5, 19.65], [-1.06, 1.5, 19.65], [-4.24, 3.0, 19.65], [-2.12, 0.0, 19.65], [-3.18, 0.0, 21.15], [-3.18, 3.0, 21.15], [-1.06, 1.5, 22.65], [-1.06, 4.5, 22.65], [-4.24, 0.0, 22.65], [-2.12, 3.0, 22.65], [-3.18, 3.0, 24.15], [-3.18, 0.0, 24.15], [-1.04, 4.53, 25.54], [-1.06, 1.52, 25.54], [-4.17, 3.02, 25.73], [-2.1, 0.02, 25.65], [-3.35, 5.93, 27.01], [-2.82, 2.99, 27.02], [-1.31, 1.17, 29.14], [-1.7, 4.6, 29.13], [-4.82, 5.77, 28.1], [-1.33, 2.89, 28.04], [-3.71, 0.4, 29.65], [-10.9, 3.0, 7.01], [-9.35, 4.6, 7.82], [-9.36, 1.41, 7.82], [-12.67, 3.0, 7.66], [-10.47, 0.0, 7.69], [-11.58, 0.0, 9.14], [-11.8, 3.0, 9.32], [-9.48, 1.52, 10.68], [-9.48, 4.49, 10.68], [-12.67, 0.01, 10.64], [-10.57, 3.0, 10.7], [-11.66, 3.0, 12.16], [-11.66, 0.0, 12.16], [-9.54, 4.5, 13.66], [-9.54, 1.5, 13.66], [0.0, 3.0, 13.66], [-10.6, 0.0, 13.66], [-11.66, 0.0, 15.16], [-11.66, 3.0, 15.16], [-9.54, 1.5, 16.66], [-9.54, 4.5, 16.66], [0.0, 0.0, 16.66], [-10.6, 3.0, 16.66], [-11.66, 3.0, 18.16], [-11.66, 0.0, 18.16], [-9.54, 4.5, 19.65], [-9.54, 1.5, 19.65], [0.0, 3.0, 19.65], [-10.6, 0.0, 19.65], [-11.66, 0.0, 21.15], [-11.66, 3.0, 21.15], [-9.54, 1.5, 22.65], [-9.54, 4.5, 22.65], [0.0, 0.0, 22.65], [-10.6, 3.0, 22.65], [-11.66, 3.0, 24.15], [-11.66, 0.0, 24.15], [-9.66, 4.47, 25.6], [-9.64, 1.43, 25.6], [-0.0, 3.02, 25.61], [-10.73, 5.95, 25.73], [-11.78, 5.81, 27.25], [-12.06, 2.97, 27.37], [-9.69, 1.23, 28.43], [-9.72, 4.31, 28.4], [-0.02, 5.74, 28.8], [-10.78, 2.77, 28.77], [-11.15, 5.79, 29.92], [-1.27, 5.79, 43.39], [-12.4, 4.37, 42.31], [-12.4, 1.2, 42.31], [-1.27, 2.79, 41.58], [-12.4, 5.79, 40.52], [-1.27, 4.27, 39.67], [-1.27, 1.31, 39.66], [-2.86, 2.79, 38.74], [-1.27, 5.79, 37.84], [-12.4, 4.29, 36.92], [-12.4, 1.29, 36.92], [-1.27, 2.79, 36.0], [-12.38, 5.79, 35.1], [-1.25, 4.3, 34.22], [-1.27, 1.28, 34.2], [-2.86, 2.83, 33.34], [-1.26, 5.76, 32.35], [-12.41, 4.22, 31.59], [-12.45, 1.36, 31.58], [-1.29, 2.83, 30.62], [-4.45, 5.79, 43.39], [-2.86, 4.37, 42.31], [-2.86, 1.2, 42.31], [-4.45, 2.79, 41.58], [-2.86, 5.79, 40.52], [-4.45, 4.27, 39.67], [-4.45, 1.31, 39.66], [-6.04, 2.79, 38.74], [-4.45, 5.79, 37.84], [-2.86, 4.29, 36.92], [-2.86, 1.29, 36.92], [-4.45, 2.79, 36.0], [-2.86, 5.79, 35.1], [-4.46, 4.3, 34.18], [-4.45, 1.28, 34.18], [-6.04, 2.78, 33.29], [-4.42, 5.8, 32.32], [-2.89, 4.24, 31.51], [-2.76, 1.35, 31.63], [-4.39, 2.62, 30.46], [-7.63, 5.79, 43.39], [-6.04, 4.37, 42.31], [-6.04, 1.2, 42.31], [-7.63, 2.79, 41.58], [-6.04, 5.79, 40.52], [-7.63, 4.27, 39.67], [-7.63, 1.31, 39.66], [-9.22, 2.79, 38.74], [-7.63, 5.79, 37.84], [-6.04, 4.29, 36.92], [-6.04, 1.29, 36.92], [-7.63, 2.79, 36.0], [-6.05, 5.79, 35.09], [-7.64, 4.29, 34.16], [-7.64, 1.28, 34.15], [-9.22, 2.79, 33.23], [-7.63, 5.76, 32.29], [-5.94, 4.23, 31.52], [-6.04, 1.31, 31.53], [-7.56, 2.81, 30.42], [-10.81, 5.79, 43.39], [-9.22, 4.37, 42.31], [-9.22, 1.2, 42.31], [-10.81, 2.79, 41.58], [-9.22, 5.79, 40.52], [-10.81, 4.27, 39.67], [-10.81, 1.31, 39.66], [-12.4, 2.79, 38.74], [-10.81, 5.79, 37.84], [-9.22, 4.29, 36.92], [-9.22, 1.29, 36.92], [-10.81, 2.79, 36.0], [-9.21, 5.79, 35.09], [-10.79, 4.3, 34.17], [-10.79, 1.28, 34.17], [-12.39, 2.79, 33.35], [-10.81, 5.8, 32.31], [-9.27, 4.24, 31.44], [-9.23, 1.32, 31.44], [-10.87, 2.77, 30.49]], "relaxed_positions_A": [[-6.66, 3.0, 7.01], [-5.12, 4.6, 7.82], [-5.12, 1.41, 7.82], [-8.43, 3.0, 7.66], [-6.23, 0.0, 7.69], [-7.34, 0.0, 9.14], [-7.56, 3.0, 9.32], [-5.24, 1.52, 10.68], [-5.24, 4.49, 10.68], [-8.43, 0.01, 10.64], [-6.33, 3.0, 10.7], [-7.42, 3.0, 12.16], [-7.42, 0.0, 12.16], [-5.3, 4.5, 13.66], [-5.3, 1.5, 13.66], [-8.48, 3.0, 13.66], [-6.36, 0.0, 13.66], [-7.42, 0.0, 15.16], [-7.42, 3.0, 15.16], [-5.3, 1.5, 16.66], [-5.3, 4.5, 16.66], [-8.48, 0.0, 16.66], [-6.36, 3.0, 16.66], [-7.42, 3.0, 18.16], [-7.42, 0.0, 18.16], [-5.3, 4.5, 19.65], [-5.3, 1.5, 19.65], [-8.48, 3.0, 19.65], [-6.36, 0.0, 19.65], [-7.42, 0.0, 21.15], [-7.42, 3.0, 21.15], [-5.3, 1.5, 22.65], [-5.3, 4.5, 22.65], [-8.48, 0.0, 22.65], [-6.36, 3.0, 22.65], [-7.42, 3.0, 24.15], [-7.42, 0.0, 24.15], [-5.22, 4.48, 25.56], [-5.23, 1.53, 25.62], [-8.63, 2.97, 25.52], [-6.25, 0.01, 25.53], [-7.45, 5.92, 26.9], [-7.89, 2.85, 27.19], [-5.85, 1.26, 28.64], [-4.34, 4.12, 28.93], [-8.53, 5.78, 28.34], [-7.14, 2.67, 28.84], [-7.54, 5.67, 29.99], [-2.42, 3.0, 7.01], [-0.88, 4.6, 7.82], [-0.88, 1.41, 7.82], [-4.19, 3.0, 7.66], [-1.99, 0.0, 7.69], [-3.1, 0.0, 9.14], [-3.32, 3.0, 9.32], [-1.0, 1.52, 10.68], [-1.0, 4.49, 10.68], [-4.19, 0.01, 10.64], [-2.09, 3.0, 10.7], [-3.18, 3.0, 12.16], [-3.18, 0.0, 12.16], [-1.06, 4.5, 13.66], [-1.06, 1.5, 13.66], [-4.24, 3.0, 13.66], [-2.12, 0.0, 13.66], [-3.18, 0.0, 15.16], [-3.18, 3.0, 15.16], [-1.06, 1.5, 16.66], [-1.06, 4.5, 16.66], [-4.24, 0.0, 16.66], [-2.12, 3.0, 16.66], [-3.18, 3.0, 18.16], [-3.18, 0.0, 18.16], [-1.06, 4.5, 19.65], [-1.06, 1.5, 19.65], [-4.24, 3.0, 19.65], [-2.12, 0.0, 19.65], [-3.18, 0.0, 21.15], [-3.18, 3.0, 21.15], [-1.06, 1.5, 22.65], [-1.06, 4.5, 22.65], [-4.24, 0.0, 22.65], [-2.12, 3.0, 22.65], [-3.18, 3.0, 24.15], [-3.18, 0.0, 24.15], [-1.04, 4.51, 25.57], [-1.05, 1.52, 25.56], [-4.16, 3.0, 25.74], [-2.1, 0.01, 25.65], [-3.35, 5.92, 27.0], [-2.82, 2.98, 27.03], [-1.31, 1.18, 29.18], [-1.74, 4.58, 29.1], [-4.82, 5.77, 28.1], [-1.32, 2.87, 28.03], [-3.68, 0.36, 29.65], [-10.9, 3.0, 7.01], [-9.35, 4.6, 7.82], [-9.36, 1.41, 7.82], [-12.67, 3.0, 7.66], [-10.47, 0.0, 7.69], [-11.58, 0.0, 9.14], [-11.8, 3.0, 9.32], [-9.48, 1.52, 10.68], [-9.48, 4.49, 10.68], [-12.67, 0.01, 10.64], [-10.57, 3.0, 10.7], [-11.66, 3.0, 12.16], [-11.66, 0.0, 12.16], [-9.54, 4.5, 13.66], [-9.54, 1.5, 13.66], [0.0, 3.0, 13.66], [-10.6, 0.0, 13.66], [-11.66, 0.0, 15.16], [-11.66, 3.0, 15.16], [-9.54, 1.5, 16.66], [-9.54, 4.5, 16.66], [0.0, 0.0, 16.66], [-10.6, 3.0, 16.66], [-11.66, 3.0, 18.16], [-11.66, 0.0, 18.16], [-9.54, 4.5, 19.65], [-9.54, 1.5, 19.65], [0.0, 3.0, 19.65], [-10.6, 0.0, 19.65], [-11.66, 0.0, 21.15], [-11.66, 3.0, 21.15], [-9.54, 1.5, 22.65], [-9.54, 4.5, 22.65], [0.0, 0.0, 22.65], [-10.6, 3.0, 22.65], [-11.66, 3.0, 24.15], [-11.66, 0.0, 24.15], [-9.69, 4.47, 25.63], [-9.68, 1.45, 25.63], [0.02, 3.01, 25.62], [-10.76, 5.96, 25.76], [-11.79, 5.82, 27.31], [-12.05, 2.95, 27.38], [-9.69, 1.24, 28.4], [-9.73, 4.36, 28.39], [-0.01, 5.73, 28.88], [-10.77, 2.79, 28.78], [-11.11, 5.82, 29.93], [-1.28, 5.79, 43.44], [-12.41, 4.38, 42.36], [-12.41, 1.21, 42.36], [-1.28, 2.79, 41.63], [-12.41, 5.79, 40.57], [-1.28, 4.27, 39.72], [-1.28, 1.31, 39.72], [-2.87, 2.79, 38.8], [-1.28, 5.79, 37.89], [-12.41, 4.29, 36.97], [-12.41, 1.29, 36.97], [-1.28, 2.79, 36.05], [-12.38, 5.8, 35.14], [-1.26, 4.3, 34.25], [-1.27, 1.29, 34.22], [-2.87, 2.82, 33.37], [-1.25, 5.76, 32.39], [-12.4, 4.24, 31.55], [-12.45, 1.37, 31.56], [-1.31, 2.84, 30.64], [-4.46, 5.79, 43.44], [-2.87, 4.38, 42.36], [-2.87, 1.21, 42.36], [-4.46, 2.79, 41.63], [-2.87, 5.79, 40.57], [-4.46, 4.27, 39.72], [-4.46, 1.31, 39.72], [-6.05, 2.79, 38.8], [-4.46, 5.79, 37.89], [-2.87, 4.29, 36.97], [-2.87, 1.29, 36.97], [-4.46, 2.79, 36.05], [-2.87, 5.79, 35.14], [-4.47, 4.31, 34.2], [-4.46, 1.28, 34.21], [-6.05, 2.79, 33.3], [-4.43, 5.8, 32.33], [-2.89, 4.27, 31.5], [-2.74, 1.34, 31.63], [-4.39, 2.62, 30.44], [-7.64, 5.79, 43.44], [-6.05, 4.38, 42.36], [-6.05, 1.21, 42.36], [-7.64, 2.79, 41.63], [-6.05, 5.79, 40.57], [-7.64, 4.27, 39.72], [-7.64, 1.31, 39.72], [-9.23, 2.79, 38.8], [-7.64, 5.79, 37.89], [-6.05, 4.29, 36.97], [-6.05, 1.29, 36.97], [-7.64, 2.79, 36.05], [-6.06, 5.79, 35.13], [-7.64, 4.3, 34.19], [-7.65, 1.28, 34.17], [-9.23, 2.79, 33.26], [-7.65, 5.76, 32.32], [-5.95, 4.23, 31.51], [-6.06, 1.31, 31.54], [-7.56, 2.82, 30.43], [-10.82, 5.79, 43.44], [-9.23, 4.38, 42.36], [-9.23, 1.21, 42.36], [-10.82, 2.79, 41.63], [-9.23, 5.79, 40.57], [-10.82, 4.27, 39.72], [-10.82, 1.31, 39.72], [-12.41, 2.79, 38.8], [-10.82, 5.79, 37.89], [-9.23, 4.29, 36.97], [-9.23, 1.29, 36.97], [-10.82, 2.79, 36.05], [-9.22, 5.79, 35.13], [-10.8, 4.3, 34.19], [-10.8, 1.29, 34.19], [-12.39, 2.8, 33.35], [-10.81, 5.8, 32.33], [-9.29, 4.22, 31.44], [-9.23, 1.36, 31.43], [-10.88, 2.77, 30.49]], "largest_force_eV_per_A": 0.026}, "notes_on_the_results": {"known_limit": "An outer plane is only partly filled on Cu₂O(110) (which keeps Cu of a plane of Cu₂). Such a face's bare levels may be far from a real surface's, and so may the line-up where the crystals hardly bond. The crystals have begun to react or mix, which the values include, where atoms have lost at least half of their shortest bonds to their own crystal and are bonded to the other: 1 Cu of Cu₂O (from O to P). Against measurements of liquid metals on crystals with a gap, this method's works of separation did worse than predicting no change. They are those of ideal, clean faces, and can be many times the measured ones, above all on diamond, SiC and nitrides.", "warnings": ["Alone, the slab of Cu₂O has rearranged, moving an atom of Cu by 2.0 Å. Its bare levels are that slab's, and the work is measured against it."]}, "run_times": ["structure search with the learned potential PET-MAD and D3 (224 atoms): 603 s on 16 vCPUs (AMD EPYC).", "r²SCAN+rVV10 potentials and edges of a bulk crystal in our DFT code (6 atoms): 6 s on 16 vCPUs (AMD EPYC).", "HSE06 band edges of a bulk crystal in our DFT code (6 atoms): 9 s on 16 vCPUs (AMD EPYC).", "r²SCAN+rVV10 relaxation of a slab in our DFT code, 3 runs (80 to 224 atoms): 84 to 1,576 s each on 16 vCPUs (AMD EPYC, Intel Xeon).", "r²SCAN+rVV10 single point of a slab in our DFT code, 2 runs (144 to 224 atoms): 242 to 585 s each on 60 vCPUs (AMD EPYC).", "r²SCAN+rVV10 single point of a slab in our DFT code (80 atoms): 78 s on 16 vCPUs (Intel Xeon)."]}